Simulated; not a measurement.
{"series": "The 180° wall on (010), with the tetragonal pattern kept and the polar layers in register, moving so that each oxygen stays within its own tetrahedron of cations, in HfO₂ alloyed with Ce, in arrangement 1", "what_changes": "the share of its Hf that is replaced", "about": "These values are gathered from the members' own records, and the series may have further members that aren't given here. A pair of members is compared in the methods that have both. The methods disagree on it if two put it in opposite orders, each by more than any stated margin, and it's otherwise too close to tell if one is within that margin. Signs are counted likewise. A percentage is null where the mean size is within the margin. Agreement between methods doesn't show that they're right.", "quantities": [{"quantity": "the wall's energy, in mJ/m²", "methods_and_checks": ["Plane-wave PAW DFT at 0 K in the DFT code. The structures are r²SCAN+rVV10's, and the other methods are single points on those, scaled to their own lattices. No directly measured wall energy was found to check these against."], "members": [{"member": "5.6%", "r²SCAN+rVV10": 404.0, "r²SCAN": 367.0, "PBEsol": 376.0, "LDA": 426.0, "HSE06": 349.0}, {"member": "12.5%", "r²SCAN+rVV10": 316.0, "r²SCAN": 289.0, "PBEsol": 292.0, "LDA": 325.0, "HSE06": 276.0}, {"member": "19.4%", "note": "One of those two cells sheared by 0.6 Å, so a layer of it may have turned towards the monoclinic phase. As those two cells relaxed, 6 of their 36 rows moved by over a third of a reversal, so the walls aren't all flat.", "r²SCAN+rVV10": 186.0, "r²SCAN": 172.0, "PBEsol": 165.0, "LDA": 169.0, "HSE06": 174.0}, {"member": "25.0%", "note": "As those two cells relaxed, 3 of their 36 rows moved by over a third of a reversal, so the walls aren't all flat.", "r²SCAN+rVV10": 83.0, "r²SCAN": 77.0, "PBEsol": 71.0, "LDA": 61.0, "HSE06": 94.0}], "agreement": {"margin": 10.0, "all methods": {"on_each_member's_sign": {"agree": 4, "disagree": 0}, "on_each_pair's_order": {"agree": 6, "disagree": 0}}, "r²SCAN against r²SCAN+rVV10": {"on_each_member's_sign": {"agree": 4, "disagree": 0}, "on_each_pair's_order": {"agree": 6, "disagree": 0}, "mean_difference": -21.0, "mean_absolute_difference_as_percent_of_the_mean_size": 8.5, "mean_absolute_difference_in_changes_between_members_as_percent_of_their_mean_size": 9.7}, "PBEsol against r²SCAN+rVV10": {"on_each_member's_sign": {"agree": 4, "disagree": 0}, "on_each_pair's_order": {"agree": 6, "disagree": 0}, "mean_difference": -21.2, "mean_absolute_difference_as_percent_of_the_mean_size": 8.6, "mean_absolute_difference_in_changes_between_members_as_percent_of_their_mean_size": 4.7}, "LDA against r²SCAN+rVV10": {"on_each_member's_sign": {"agree": 4, "disagree": 0}, "on_each_pair's_order": {"agree": 6, "disagree": 0}, "mean_difference": -2.0, "mean_absolute_difference_as_percent_of_the_mean_size": 7.1, "mean_absolute_difference_in_changes_between_members_as_percent_of_their_mean_size": 14.5}, "HSE06 against r²SCAN+rVV10": {"on_each_member's_sign": {"agree": 4, "disagree": 0}, "on_each_pair's_order": {"agree": 6, "disagree": 0}, "mean_difference": -24.0, "mean_absolute_difference_as_percent_of_the_mean_size": 11.9, "mean_absolute_difference_in_changes_between_members_as_percent_of_their_mean_size": 20.7}}}, {"quantity": "the mean barrier to one step of the wall, in mJ/m²", "methods_and_checks": ["Plane-wave PAW DFT at 0 K in the DFT code. The structures are r²SCAN+rVV10's, and the other methods are single points on those, scaled to their own lattices. These barriers are for a periodic cell, and none has been checked against a measurement. In AlN eight defects' effects on one changed by 100% of their mean size, on average, in a cell of twice the area."], "members": [{"member": "5.6%", "r²SCAN+rVV10": 71.0, "r²SCAN": 73.0, "PBEsol": 62.0, "HSE06": 66.0}, {"member": "12.5%", "r²SCAN+rVV10": 35.0, "r²SCAN": 40.0, "PBEsol": 28.0, "HSE06": 38.0}], "agreement": {"margin": 10.0, "all methods": {"on_each_member's_sign": {"agree": 2, "disagree": 0}, "on_each_pair's_order": {"agree": 1, "disagree": 0}}, "r²SCAN against r²SCAN+rVV10": {"on_each_member's_sign": {"agree": 2, "disagree": 0}, "on_each_pair's_order": {"agree": 1, "disagree": 0}, "mean_difference": 3.5, "mean_absolute_difference_as_percent_of_the_mean_size": 6.6, "mean_absolute_difference_in_changes_between_members_as_percent_of_their_mean_size": 8.3}, "PBEsol against r²SCAN+rVV10": {"on_each_member's_sign": {"agree": 2, "disagree": 0}, "on_each_pair's_order": {"agree": 1, "disagree": 0}, "mean_difference": -8.0, "mean_absolute_difference_as_percent_of_the_mean_size": 15.1, "mean_absolute_difference_in_changes_between_members_as_percent_of_their_mean_size": 5.6}, "HSE06 against r²SCAN+rVV10": {"on_each_member's_sign": {"agree": 2, "disagree": 0}, "on_each_pair's_order": {"agree": 1, "disagree": 0}, "mean_difference": -1.0, "mean_absolute_difference_as_percent_of_the_mean_size": 7.5, "mean_absolute_difference_in_changes_between_members_as_percent_of_their_mean_size": 22.2}}}]}